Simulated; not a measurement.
{"reaction": "MoO2F2 + Al(CH3)3 → MoO2(CH3)F + Al(CH3)2F", "what": "Exchange of ligands in the gas: F on Mo changes places with CH3 on the Al of Al(CH3)3.", "about": "One reaction of two uncharged molecules in the gas. The first is a precursor for atomic layer or chemical vapour deposition, a fragment of one or the product of its earlier exchanges, and the other a co-reactant, etchant, by-product or radical that it may meet. Such reactions run where doses overlap, and are only analogues of those on a surface. The reaction was listed by rule, so the same pair may react faster in another way, and its molecules may never have been made. Each is taken as a monomer, though some, such as BH3 and many of Al's, dimerise. Formulas show which atoms are joined, and no multiple bonds.", "method": {"program": "PySCF 2.15.1, in Gaussian basis sets with density fitting. Elements beyond Kr have scalar-relativistic core potentials, and lighter ones no relativity.", "search": "The learned potential OrbMol-v2 searched each molecule's shapes, conformers and spins. It sought the path from random guesses with the bonds half made, and by drawing the free molecules together, and followed each saddle down on both sides. Isomers of one complex are taken to interconvert freely.", "structures": "The lowest few forms of each molecule and the lowest path's saddles were relaxed in ωB97X-D3(BJ), in def2-TZVP with def2-SVP on C and H. So were that path's intermediates, and the reactants' complex and the deepest one where the potential binds them by over 34 kJ/mol, in one whole spin. That functional also gave the harmonic vibrations (by finite differences), the dipoles, the Mayer bond orders and the Hirshfeld charges, whose free atoms are spherical, spin-restricted Hartree–Fock ones.", "energies": "Single points on those structures in def2-TZVPD, with no counterpoise correction. ωB97M-V is the main method, and each molecule has the spin that is lowest in it. Open shells are unrestricted, and so is a singlet saddle, pair's complex or molecule with a partly filled d shell, where ωB97X-D3(BJ) finds that lower. Those states were tested for stability only in that functional, from which the others start. The d⁰ molecules of Cr, Ru and Os were tested too, unless a doubt says otherwise, but are taken as open shells only where all four functionals prefer that by 8 kJ/mol or more, since exact exchange favours it. Other singlet molecules are restricted and untested. r²SCAN has no exact exchange, and usually puts barriers too low. Spin–orbit coupling is left out, but for the levels of free O, OH and halogen atoms, which are from separate first-order PBE0 runs in our DFT code.", "CCSD(T)": "On restricted Hartree–Fock orbitals with a frozen core, in def2-TZVPP, plus MP2's change on going to def2-QZVPP. It isn't extrapolated to a complete basis. Transition metals' outer s and p shells, and the d shells of Ga to Br and In to I, are correlated in these valence bases with no counterpoise correction, which overbinds their saddles and complexes (by up to 26 kJ/mol, or 39%, in a few tests in MP2).", "thermal_terms": "Ideal gases at 1 bar, of rigid rotors with unscaled harmonic vibrations, each in one conformer. The entropy of modes under about 100 cm⁻¹ is damped by Grimme's formula. All the methods share these terms.", "rates": "Transition-state theory from the free reactants over each saddle, with Eckart's tunnelling. That is in series with their meeting, as hard spheres 5 Å across, and with the products' parting, by detailed balance with such a meeting (or for a single product, with its falling apart at kT/h). They're forward rates, in the limit of high pressure, with any complex in a steady state. An error of 10 kJ/mol changes one eightfold at 300 °C. The shared entropies' error can be tenfold too, and isn't in the spread."}, "known_errors": ["Against measurements on small molecules, ωB97M-V missed three of our five marks. Its reaction enthalpies are off by 7 kJ/mol on average (8%) in 27 cases with no transition metal, which passed, and by 20 (24%) in 14 with one, which missed. Its 16 rates of abstraction are off threefold on average, which passed. Its 12 other rates are off twentyfold, and their changes between like cases by 106%, which missed. The worst are its only two of transition metals: Ti(NMe2)4 with NH3 is ten million times too slow, for no known reason, and Fe(CO)4 with H2, which changes spin, 20,000 times too fast. Its 20 activation energies are off by 7 kJ/mol (42%), which missed. In that order CCSD(T), which lacks that Ti case, is off by 6%, 16%, elevenfold, eightfold and 21%. Four more cases have no calculated rate. Nearly all the rates are of silanes and germanes, and none is of Mo, W, Ru, Rh or Ir, nor of an exchange between centres, a silylation, an addition to an oxo or a transfer of O.", "In 47 random cases with a rate, most of them small, a separate search from other random starts gave one over ten times higher in 1 (2%), by 300,000 times, and over ten times lower in 2.", "DFT refines only the potential's lowest saddle for a stage, unless that fails. "], "molecules": {"MoO2F2": {"spin": "singlet", "reacting_bonds": ["Mo–F 1.84 Å, order 0.82"], "charges_e": ["Mo +1.10"], "dipole_D": 0.82, "symmetry_number": 2}, "Al(CH3)3": {"spin": "singlet", "reacting_bonds": ["Al–C 1.96 Å, order 1.05"], "dipole_D": 0.01, "symmetry_number": 6}, "MoO2(CH3)F": {"spin": "singlet", "reacting_bonds": ["Mo–C 2.09 Å, order 1.06"], "charges_e": ["Mo +0.99"], "dipole_D": 2.54, "symmetry_number": 1}, "Al(CH3)2F": {"spin": "singlet", "reacting_bonds": ["Al–F 1.67 Å, order 1.06"], "charges_e": ["Al +0.65"], "dipole_D": 1.97, "symmetry_number": 2}}, "reaction_enthalpy_at_298_K_kJ_mol": {"ωB97M-V": -78.7, "PW6B95-D3(BJ)": -79.8, "PBE0-D3(BJ)": -76.0, "r²SCAN-D4": -70.2, "CCSD(T)": -86.3, "range": "16.1 kJ/mol, 21% of their mean size", "signs": "agree"}, "of_which_zero_point_kJ_mol": 1.7, "reaction_entropy_at_298_K_J_mol_K": 13.4, "ωB97M-V_reaction_free_energy_at_1_bar_kJ_mol": {"100 °C": -83.9, "200 °C": -85.7, "300 °C": -87.4, "400 °C": -89.3}, "paths": [{"whole_spin": "singlet", "tries": 64, "path": "The lowest found. A lower one may exist.", "stages": [{"no_barrier": "On the potential the free reactants can fall together into the products' complex with no barrier. ωB97X-D3(BJ) single points at 26 places on that approach, from +2 to -123 kJ/mol over those molecules in their lowest spins, show none over 4 kJ/mol, though one between two of them wouldn't show, and that functional and basis tend to bind more than ωB97M-V does."}], "lowest_complexes_found": [{"what": "the products' complex", "enthalpy_over_the_free_reactants_at_298_K_kJ_mol": {"ωB97M-V": -188.6, "PW6B95-D3(BJ)": -190.9, "PBE0-D3(BJ)": -182.6, "r²SCAN-D4": -187.5, "range": "8.3 kJ/mol, 4% of their mean size", "signs": "agree"}, "entropy_at_298_K_J_mol_K": -172.6, "parting": ["Mo–F 2.27 Å, order 0.28", "Al–C 3.79 Å, order 0.00"], "forming": ["Mo–C 2.08 Å, order 1.16", "Al–F 1.79 Å, order 0.64"], "other_bonds_between_the_two": ["O–Al 1.92 Å, order 0.54"], "charge_on_the_first_reactants_atoms_e": -0.08}, {"what": "the reactants' complex", "enthalpy_over_the_free_reactants_at_298_K_kJ_mol": {"ωB97M-V": -52.5, "PW6B95-D3(BJ)": -56.1, "PBE0-D3(BJ)": -54.6, "r²SCAN-D4": -62.5, "range": "10.0 kJ/mol, 18% of their mean size", "signs": "agree"}, "entropy_at_298_K_J_mol_K": -178.0, "parting": ["Mo–F 1.84 Å, order 0.88", "Al–C 2.06 Å, order 0.66"], "forming": ["Mo–C 2.57 Å, order 0.45", "Al–F 3.50 Å, order 0.00"], "other_bonds_between_the_two": ["O–Al 1.95 Å, order 0.46"], "charge_on_the_first_reactants_atoms_e": 0.09}]}], "rates": {"no_saddle": "The methods enter only by the reaction's free energy, so their agreement says nothing of the rate's error.", "°C": [100, 200, 300, 400], "log10_rate_constant_cm3_per_molecule_and_s": {"hard spheres": [-9.5, -9.5, -9.4, -9.4]}, "ωB97M-V_log10_chance_per_collision": [0.0, 0.0, 0.0, 0.0], "ωB97M-V_limited_at_300_°C_by": "the reactants' meeting, so this is only a ceiling, and the need to line up can make the real rate far lower"}, "run_times": ["search over shapes, conformers and spins, with the learned potential OrbMol-v2, 4 runs (5 to 13 atoms): 14 to 26 s each on 4 vCPUs (AMD EPYC).", "ωB97X-D3(BJ) relaxations and vibrations, and single points in four functionals, in PySCF, 2 runs (5 to 8 atoms): 117 to 145 s each on 8 vCPUs (AMD EPYC, Intel Xeon).", "ωB97X-D3(BJ) relaxations and vibrations, and single points in four functionals, in PySCF, 2 runs (10 to 13 atoms): 127 to 320 s each on 4 vCPUs (AMD EPYC).", "search for a reaction's path, with the learned potential OrbMol-v2 (18 atoms): 627 s on 16 vCPUs (AMD EPYC).", "ωB97X-D3(BJ) single points along a path, in PySCF (18 atoms): 609 s on 8 vCPUs (AMD EPYC).", "ωB97X-D3(BJ) relaxation of a complex, its vibrations, and single points in four functionals, in PySCF, 2 runs (18 atoms): 1,257 to 2,038 s each on 8 vCPUs (AMD EPYC).", "CCSD(T) in a triple-zeta basis, and MP2 in that and a quadruple-zeta one, in PySCF, 4 runs (5 to 13 atoms): 176 to 444 s each on 8 vCPUs (AMD EPYC)."]}